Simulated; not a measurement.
{"formula": "Mn6Si5", "space_group": "Ibam", "property": "magnetic ground state among collinear orders", "method": {"name": "r²SCAN", "program": "dft", "known_error": "On metals of V to Ni other than oxides and halides in our tests, it told rightly whether a magnet has a net moment or is an antiferromagnet in 82 of 96, made strong magnets' net moments 14% too large on average, and gave moments to 13 of 22 that have no magnetic order. Its competing phases and elements may have used one too. Put on one zero, their energies agreed within 0.13 meV per atom in nine of ten, but about one magnetic run in fifty ended in another state."}, "notes": ["The moments are spins alone, and a site's is that within a sphere whose radius is about 0.4 of its atom's shortest bond.", "A label such as Mn1 counts that element's sites, in the structure's order.", "Moments that are too large can reverse the polarisation's sign, as they do in iron.", "In our tests r²SCAN made most magnetic metals' net moments too large, a few by over half. A weak moment can be several times too large, and even a large one may not be real.", "r²SCAN's large moments on Mn made several metals' volumes over 5% too large in our tests."], "caution": "Some of these results are doubtful; see the notes after them.", "values": {"magnetic_order": "ferromagnetic", "kind_of_order_is_decided_in_this_method": true, "net_moment_μB_per_formula_unit": 15.03, "magnetisation_T": 1.29, "site_moments_μB": {"Mn1": 2.29, "Mn2": 3.3, "Mn3": 2.33, "Si1": -0.15, "Si2": -0.12, "Si3": -0.14}, "spin_polarisation_at_fermi_level_percent": -18, "list_of_orders": [{"order": "parallel spins", "energy_meV_per_magnetic_atom": 0}, {"order": "spins opposed in none of the Mn1–Mn1 pairs at 2.41 Å, none of the Mn2–Mn3 pairs at 2.86 Å, none of the Mn1–Mn3 pairs at 2.88 Å, none of the Mn1–Mn2 pairs at 2.95 Å and all of the Mn3–Mn3 pairs at 3.18 Å", "energy_meV_per_magnetic_atom": 16.8}, {"order": "spins opposed in none of the Mn1–Mn1 pairs at 2.41 Å, none of the Mn2–Mn3 pairs at 2.86 Å, none of the Mn1–Mn3 pairs at 2.88 Å, all of the Mn1–Mn2 pairs at 2.95 Å and none of the Mn3–Mn3 pairs at 3.18 Å", "energy_meV_per_magnetic_atom": 33}, {"order": "spins opposed in all of the Mn1–Mn1 pairs at 2.41 Å, all of the Mn2–Mn3 pairs at 2.86 Å, half of the Mn1–Mn3 pairs at 2.88 Å, half of the Mn1–Mn2 pairs at 2.95 Å and none of the Mn3–Mn3 pairs at 3.18 Å", "energy_meV_per_magnetic_atom": 131}]}, "structure": {"cell": {"a": 7.22, "b": 15.606, "c": 4.812}, "sites": [["Mn", "8g", 0, 0.3104, 0.25], ["Mn", "8j", 0.1061, 0.1446, 0], ["Mn", "8j", 0.2469, 0.4333, 0], ["Si", "4a", 0, 0, 0.25], ["Si", "8j", 0.0924, 0.5655, 0], ["Si", "8j", 0.2061, 0.7844, 0]], "relaxed_in": "r²SCAN", "starting_structure": "a guess, made by putting other elements into another crystal's structure, and relaxing or resizing it with learned potentials"}, "ground_state": {"method": "r²SCAN", "program": "dft", "energy_above_hull_meV_per_atom": 8}, "notes_on_the_results": {"notes": ["By their coarse meshes of k-points, the list's energies can be several meV off.", "The polarisation is averaged over about 0.1 eV, and is negative since it favours the minority spin.", "This is the lowest state found from 39 collinear starts. The list's distances and energies, per Mn, are from rougher runs with fewer k-points, on the structure relaxed from parallel spins. With the two compared states relaxed and with the full k-points, the best other state lies 15.3 meV per Mn higher. The list leaves out further states, from +43 up."]}}